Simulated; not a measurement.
{"formula": "Gd4SiCl6", "space_group": "Pbam", "property": "magnetic ground state among collinear orders", "method": {"name": "r²SCAN+rVV10", "program": "dft", "known_error": "On compounds whose moments are Gd's in our tests, it told rightly whether a magnet has a net moment or is an antiferromagnet in 74 of 88, and gave a net moment to 14 of the 68 antiferromagnets. Its competing phases and elements may have used any of our builds. Put on one zero, their energies agreed within 0.13 meV per atom in nine of ten, but about one magnetic run in fifty ended in another state."}, "notes": ["The moments are spins alone, and a site's is that within a sphere whose radius is about 0.4 of its atom's shortest bond.", "A label such as Gd1 counts that element's sites, in the structure's order.", "Without a U, r²SCAN+rVV10 can turn an insulating oxide or halide with moments into a metal."], "caution": "Some of these results are doubtful; see the notes after them.", "values": {"magnetic_order": "antiferromagnetic", "kind_of_order_is_decided_in_this_method": true, "net_moment_μB_per_formula_unit": 0.0, "site_moments_μB": {"Gd1": [7.05, -7.05], "Gd2": [7.07, -7.07], "Si": [0.05, -0.05]}, "list_of_orders": [{"order": "the ground state's order (spins opposed in all of the Gd2–Gd2 pairs at 3.86 Å, half of the Gd1–Gd2 pairs at 3.89 Å, all of the Gd1–Gd1 pairs at 6.69 Å and none of the Gd2–Gd2 pairs at 7.40 Å)", "energy_meV_per_magnetic_atom": -8.9}, {"order": "spins opposed in all of the Gd2–Gd2 pairs at 3.86 Å, half of the Gd1–Gd2 pairs at 3.89 Å, none of the Gd1–Gd1 pairs at 6.69 Å and all of the Gd2–Gd2 pairs at 7.40 Å", "energy_meV_per_magnetic_atom": -8.7}, {"order": "spins opposed in all of the Gd2–Gd2 pairs at 3.86 Å, half of the Gd1–Gd2 pairs at 3.89 Å, none of the Gd1–Gd1 pairs at 6.69 Å and none of the Gd2–Gd2 pairs at 7.40 Å", "energy_meV_per_magnetic_atom": -8.7}, {"order": "parallel spins", "energy_meV_per_magnetic_atom": 0}]}, "structure": {"cell": {"a": 12.684, "b": 13.455, "c": 3.986}, "sites": [["Gd", "4g", 0.1158, 0.1697, 0], ["Gd", "4h", 0.1288, 0.9218, 0.5], ["Si", "2a", 0, 0, 0], ["Cl", "4g", 0.2341, 0.3467, 0], ["Cl", "4h", -0.0053, 0.2562, 0.5], ["Cl", "4h", 0.2497, 0.1016, 0.5]], "relaxed_in": "r²SCAN+rVV10", "starting_structure": "a guess, made by putting other elements into another crystal's structure, and relaxing or resizing it with learned potentials"}, "ground_state": {"method": "r²SCAN+rVV10", "program": "dft", "energy_above_hull_meV_per_atom": 12}, "notes_on_the_results": {"notes": ["By their coarse meshes of k-points, the list's energies can be several meV off.", "Spins are opposed in all of the Gd2–Gd2 pairs at 3.89 Å and in half of the Gd1–Gd2 pairs at 3.89 Å.", "This is the lowest state found from 47 collinear starts. The list's distances and energies, per Gd, are from rougher runs with fewer k-points, on the structure relaxed from parallel spins. With the two compared states relaxed and with the full k-points, this state lies 11.6 meV per Gd below parallel spins. The list leaves out further states, from −8.6 up.", "In its magnetic order, a distortion shifts atoms by up to 0.02 Å, which is averaged out in the structure that is given.", "r²SCAN+rVV10 can choose the wrong magnetic order in a metal."]}}